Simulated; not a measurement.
{"series": "Crystals of Co and P", "what_changes": "the composition, and with it the structure", "about": "These values are gathered from the members' own records, and the series may have further members that aren't given here. A pair of members is compared in the methods that have both. The methods disagree on it if two put it in opposite orders, each by more than any stated margin, and it's otherwise too close to tell if one is within that margin. Signs are counted likewise. A percentage is null where the mean size is within the margin. Agreement between methods doesn't show that they're right.", "quantities": [{"quantity": "the static energy of formation from the elements, in eV an atom", "methods_and_checks": ["Plane-wave PAW DFT, with no Hubbard U or spin–orbit coupling. rev-vdW-DF2 made the structures, and the other functionals are single points on those. Each energy had a search for lower electronic states, and is extrapolated to no smearing. optB88-vdW is close kin to rev-vdW-DF2, so their agreement shows little, and RPBE has no dispersion, which leaves layered and molecular crystals strained or unbound. P is counted from black phosphorus. This sort of solid hasn't been checked against measurements here."], "members": [{"member": "Co2P in Pnma (62)", "rev-vdW-DF2": -0.523, "r²SCAN+rVV10": -0.431, "optB88-vdW": -0.465, "RPBE": -0.472}, {"member": "CoP in Pnma (62)", "rev-vdW-DF2": -0.608, "r²SCAN+rVV10": -0.54, "optB88-vdW": -0.546, "RPBE": -0.545}, {"member": "CoP2 in P2_1/c (14)", "rev-vdW-DF2": -0.589, "r²SCAN+rVV10": -0.551, "optB88-vdW": -0.543, "RPBE": -0.518}, {"member": "CoP3 in Im-3 (204)", "rev-vdW-DF2": -0.539, "r²SCAN+rVV10": -0.533, "optB88-vdW": -0.501, "RPBE": -0.497}], "agreement": {"margin": 0.01, "all methods": {"on_each_member's_sign": {"agree": 4, "disagree": 0}, "on_each_pair's_order": {"agree": 4, "disagree": 1, "too_close_to_tell": 1}}, "r²SCAN+rVV10 against rev-vdW-DF2": {"on_each_member's_sign": {"agree": 4, "disagree": 0}, "on_each_pair's_order": {"agree": 4, "disagree": 1, "too_close_to_tell": 1}, "mean_difference": 0.051, "mean_absolute_difference_as_percent_of_the_mean_size": 9.0, "mean_absolute_difference_in_changes_between_members_as_percent_of_their_mean_size": 94.4}, "optB88-vdW against rev-vdW-DF2": {"on_each_member's_sign": {"agree": 4, "disagree": 0}, "on_each_pair's_order": {"agree": 5, "disagree": 0, "too_close_to_tell": 1}, "mean_difference": 0.051, "mean_absolute_difference_as_percent_of_the_mean_size": 9.0, "mean_absolute_difference_in_changes_between_members_as_percent_of_their_mean_size": 27.5}, "RPBE against rev-vdW-DF2": {"on_each_member's_sign": {"agree": 4, "disagree": 0}, "on_each_pair's_order": {"agree": 6, "disagree": 0}, "mean_difference": 0.0567, "mean_absolute_difference_as_percent_of_the_mean_size": 10.0, "mean_absolute_difference_in_changes_between_members_as_percent_of_their_mean_size": 32.5}}}]}